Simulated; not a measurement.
{"series": "Adsorption of EtOH on bixbyite Y₂O₃(111)", "what_changes": "how the surface is ended", "about": "These values are gathered from the members' own records, and the series may have further members that aren't given here. A pair of members is compared in the methods that have both. The methods disagree on it if two put it in opposite orders, each by more than any stated margin, and it's otherwise too close to tell if one is within that margin. Signs are counted likewise. A percentage is null where the mean size is within the margin. Agreement between methods doesn't show that they're right.", "quantities": [{"quantity": "adsorption energy, in eV", "methods_and_checks": ["Plane-wave PAW DFT, with one adsorbate in a periodic slab's cell. A learned potential proposed the poses, r²SCAN+rVV10 relaxed the best, and the other functionals took its lowest structure, which they relaxed again on metals and left as it was elsewhere, so another form may be lower in them. Each value is for the lowest structure found in which the adsorbate stays whole, counted from the clean slab and the free adsorbate, and is negative for binding. A member that reacted in every start, or in effect in its lowest structure, is missing. Reactions weren't searched for and no barrier was calculated, so a member with no remark on a lower product may be only metastable too. Members can also differ in their cell, as each one's coverage shows, and unlike surfaces in their slab's thickness and in how fully they're ended."], "members": [{"member": "bare bixbyite Y₂O₃(111)", "note": "0.5 per nm²; O bonded to the surface's Y at 2.44 Å, hydrogen-bonded; the search also met a lower product of a reaction, at -2.58 eV in r²SCAN+rVV10", "r²SCAN+rVV10": -1.32, "rev-vdW-DF2": -1.2, "RPBE-D3": -1.1, "HSE06-D3": -1.34, "ωB97M-V": -1.31}, {"member": "fluorinated bixbyite Y₂O₃(111), with 3.1 bridging F per nm²", "note": "0.5 per nm²; O bonded to the surface's Y at 2.41 Å, hydrogen-bonded; its class is unchecked against measurements", "r²SCAN+rVV10": -1.26, "rev-vdW-DF2": -1.17, "RPBE-D3": -1.14, "HSE06-D3": -1.35, "ωB97M-V": -1.26}, {"member": "fluorinated bixbyite Y₂O₃(111), with 9.3 F per nm²", "note": "0.5 per nm²; O bonded to the surface's Y at 2.39 Å; its class is unchecked against measurements", "r²SCAN+rVV10": -1.05, "rev-vdW-DF2": -0.92, "RPBE-D3": -0.81, "HSE06-D3": -1.03, "ωB97M-V": -1.04}, {"member": "hydroxylated bixbyite Y₂O₃(111), with 3.1 bridging OH per nm²", "note": "0.5 per nm²; O bonded to the surface's Y at 2.40 Å, hydrogen-bonded, with 1 Y–O bond of the slab opened; the search also met a lower product of a reaction, at -1.51 eV in r²SCAN+rVV10; its class is unchecked against measurements", "r²SCAN+rVV10": -1.21, "rev-vdW-DF2": -1.11, "RPBE-D3": -1.07, "HSE06-D3": -1.28, "ωB97M-V": -1.17}], "agreement": {"margin": 0.05, "all methods": {"on_each_member's_sign": {"agree": 4, "disagree": 0}, "on_each_pair's_order": {"agree": 3, "disagree": 0, "too_close_to_tell": 3}}, "rev-vdW-DF2 against r²SCAN+rVV10": {"on_each_member's_sign": {"agree": 4, "disagree": 0}, "on_each_pair's_order": {"agree": 4, "disagree": 0, "too_close_to_tell": 2}, "mean_difference": 0.11, "mean_absolute_difference_as_percent_of_the_mean_size": 9.1, "mean_absolute_difference_in_changes_between_members_as_percent_of_their_mean_size": 16.3}, "RPBE-D3 against r²SCAN+rVV10": {"on_each_member's_sign": {"agree": 4, "disagree": 0}, "on_each_pair's_order": {"agree": 3, "disagree": 0, "too_close_to_tell": 3}, "mean_difference": 0.18, "mean_absolute_difference_as_percent_of_the_mean_size": 14.9, "mean_absolute_difference_in_changes_between_members_as_percent_of_their_mean_size": 51.2}, "HSE06-D3 against r²SCAN+rVV10": {"on_each_member's_sign": {"agree": 4, "disagree": 0}, "on_each_pair's_order": {"agree": 4, "disagree": 0, "too_close_to_tell": 2}, "mean_difference": -0.04, "mean_absolute_difference_as_percent_of_the_mean_size": 4.1, "mean_absolute_difference_in_changes_between_members_as_percent_of_their_mean_size": 44.2}, "ωB97M-V against r²SCAN+rVV10": {"on_each_member's_sign": {"agree": 4, "disagree": 0}, "on_each_pair's_order": {"agree": 4, "disagree": 0, "too_close_to_tell": 2}, "mean_difference": 0.015, "mean_absolute_difference_as_percent_of_the_mean_size": 1.2, "mean_absolute_difference_in_changes_between_members_as_percent_of_their_mean_size": 14.0}}}]}